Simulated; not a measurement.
{"series": "Guests at the Σ13 (510)[001] symmetric tilt boundary of Al (fcc)", "what_changes": "the guest", "about": "These values are gathered from the members' own records, and the series may have further members that aren't given here. A pair of members is compared in the methods that have both. The methods disagree on it if two put it in opposite orders, each by more than any stated margin, and it's otherwise too close to tell if one is within that margin. Signs are counted likewise. A percentage is null where the mean size is within the margin. Agreement between methods doesn't show that they're right.", "quantities": [{"quantity": "segregation energy, in eV: the guest's lowest form at the boundary less its lowest in the bulk, so negative where it's bound", "methods_and_checks": ["r²SCAN relaxations, from a learned potential's search, with the other methods as single points on those structures, scaled to their own lattices. They're at 0 K, with one guest in a small periodic cell. In our tests on 14 cases in metals, twice the area moved the lowest segregation energy by 0.04 eV on average (6% of the mean size, and at most 0.20 eV), and the change in the work of separation by 0.05 eV on average (5% of the mean size, and at most 0.39 eV). Harder searches on other potentials found a form over 0.05 eV lower, in the bulk or at the boundary, in none of 40 random cases, and on the faces in 1 of 40. This sort missed its lab check, of segregation energies in metals. Differences between guests' enthalpies in one metal were off by 0.43 eV, or 139% of their measured size. The median of three of our higher-energy boundaries stood for a polycrystal. Ours is the lowest site's energy at 0 K, while a measurement is made hot, and averages over many sites."], "members": [{"member": "Mg", "r²SCAN": -0.62, "PBEsol": -0.54, "RPBE": -0.53}, {"member": "Si", "r²SCAN": -0.44, "PBEsol": -0.36, "RPBE": -0.34}, {"member": "Ti", "note": "In our tests transition metals in aluminium still felt their images in cells of this size, so the values may be off by about 0.1 eV, which can be all of a weak binding.", "r²SCAN": -0.16, "PBEsol": -0.13, "RPBE": -0.12}], "agreement": {"margin": 0.05, "all methods": {"on_each_member's_sign": {"agree": 3, "disagree": 0}, "on_each_pair's_order": {"agree": 3, "disagree": 0}}, "PBEsol against r²SCAN": {"on_each_member's_sign": {"agree": 3, "disagree": 0}, "on_each_pair's_order": {"agree": 3, "disagree": 0}, "mean_difference": 0.0633, "mean_absolute_difference_as_percent_of_the_mean_size": 15.6, "mean_absolute_difference_in_changes_between_members_as_percent_of_their_mean_size": 10.9}, "RPBE against r²SCAN": {"on_each_member's_sign": {"agree": 3, "disagree": 0}, "on_each_pair's_order": {"agree": 3, "disagree": 0}, "mean_difference": 0.0767, "mean_absolute_difference_as_percent_of_the_mean_size": 18.9, "mean_absolute_difference_in_changes_between_members_as_percent_of_their_mean_size": 13.0}}}, {"quantity": "change in the ideal work of separation, in eV for each guest, when the boundary is parted into two free faces, with the guest in its lowest form on or just under either face", "methods_and_checks": ["r²SCAN relaxations, from a learned potential's search, with the other methods as single points on those structures, scaled to their own lattices. They're at 0 K, with one guest in a small periodic cell. In our tests on 14 cases in metals, twice the area moved the lowest segregation energy by 0.04 eV on average (6% of the mean size, and at most 0.20 eV), and the change in the work of separation by 0.05 eV on average (5% of the mean size, and at most 0.39 eV). Harder searches on other potentials found a form over 0.05 eV lower, in the bulk or at the boundary, in none of 40 random cases, and on the faces in 1 of 40. This sort passed its lab check, of the sign of a guest's effect on cohesion in metals. Most of those measurements are loose, and the size of the change is unchecked."], "members": [{"member": "Mg", "r²SCAN": 0.23, "PBEsol": 0.17, "RPBE": 0.2}, {"member": "Si", "r²SCAN": -0.1, "PBEsol": 0.0, "RPBE": -0.08}, {"member": "Ti", "note": "In our tests transition metals in aluminium still felt their images in cells of this size, so the values may be off by about 0.1 eV, which can be all of a weak binding.", "r²SCAN": 0.29, "PBEsol": 0.31, "RPBE": 0.31}], "agreement": {"margin": 0.05, "all methods": {"on_each_member's_sign": {"agree": 2, "disagree": 0, "too_close_to_tell": 1}, "on_each_pair's_order": {"agree": 3, "disagree": 0}}, "PBEsol against r²SCAN": {"on_each_member's_sign": {"agree": 2, "disagree": 0, "too_close_to_tell": 1}, "on_each_pair's_order": {"agree": 3, "disagree": 0}, "mean_difference": 0.02, "mean_absolute_difference_as_percent_of_the_mean_size": 29.0, "mean_absolute_difference_in_changes_between_members_as_percent_of_their_mean_size": 41.0}, "RPBE against r²SCAN": {"on_each_member's_sign": {"agree": 3, "disagree": 0}, "on_each_pair's_order": {"agree": 3, "disagree": 0}, "mean_difference": 0.00333, "mean_absolute_difference_as_percent_of_the_mean_size": 11.3, "mean_absolute_difference_in_changes_between_members_as_percent_of_their_mean_size": 12.8}}}]}